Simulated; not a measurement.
{"material": "R-3m YOF(0001) on C2/c GdNbO₄(22-1)", "family": "junctions of semiconductors and insulators", "design": {"substrate": "GdNbO4", "film": "YOF", "fit": 1}, "method": "One abrupt interface between two stoichiometric slabs in vacuum, at 0 K, with the film strained to the substrate. Indices are on the axes of each space group's standard setting. Each crystal was relaxed beforehand in r²SCAN+rVV10 in VASP. The learned potential PET-MAD ranked its faces and endings, and with D3 chose the arrangement, and but for magnetic metals and some other magnets set the film's thinning and inner displacements and each slab's far face, which DFT holds as they are. r²SCAN+rVV10 in our DFT code (PAW, 480 eV, dipole correction) relaxed up to 6 Å on each side of the interface, and the same atoms of each slab alone, for up to three pairs of endings. The values are those of the pair with the highest work of separation less the cost of its two cuts, which is the potential's less what the bare slabs gain in DFT. Band edges are those of the unstrained bulk crystals in HSE06, plus any spin–orbit shift from r²SCAN in VASP, lined up by the atoms' potentials in each slab's middle, and followed to the interface along any field there.", "check_against_measurements": {"summary": "The valence offsets were compared with published measurements on 103 pairs, whatever face was measured, and the conduction offsets on 40, many of them derived from measured gaps. They were 0.91 and 0.93 eV off (root mean square). Half of the valence offsets were within 0.38 eV, but 19 missed by over 1 eV, and the worst by 3.9 eV. Sorted afterwards, those with a face that is said to be made neutral by a partly filled plane, or with a warning of a field, did no better than predicting no change, and those with a gap of over 6 eV were about 1.2 eV off. The work and the dipole are unchecked. About a fifth of the library was added after this comparison: most of its magnets, ordered alloys and semimetals, every crystal of over 24 atoms, and those with Pr, Nd or a noble gas.", "properties": {"valence offset": {"bar": "missed, with a mean error in a change of 0.92 eV, against a bar of 0.35 and 1.76 for predicting no change", "least_change_taken_as_resolved": "0.95 eV"}, "conduction offset": {"bar": "missed, with a mean error in a change of 0.70 eV, against a bar of 0.35 and 1.42 for predicting no change", "least_change_taken_as_resolved": "0.95 eV"}}}, "known_limit": "Where our DFT code holds a lanthanide's 4f shell in the core, it uses pslibrary's PAW files with an added f projector. That projector was set by agreement with VASP, so a repeat in VASP isn't wholly independent. Our DFT code often warns that a k-mesh, which is shifted off Γ, lacks the crystal's symmetry. For 107 bulk crystals with that warning, the HSE06 gaps were within 0.1 eV of VASP's. Its effect on the slabs is untested.", "warnings": ["The 4f electrons of Gd are held in the core, as for a trivalent atom, by pslibrary's PAW files with an added f projector that was set by agreement with VASP.", "Nothing tests how far the two crystals would react in time, or whether this interface could be grown. Other faces, endings or oxygen contents can give very different values."], "caution": "Some of these results are doubtful; see the notes after them.", "substrate": {"formula": "GdNbO4", "space_group": "C2/c", "lattice_lengths_A": [7.089, 11.015, 5.095], "face": "(22-1)", "cells_in_the_ending": 1, "outer_planes_before_relaxing": "O, O₃ at 1.1 Å, Gd₂Nb₂ at 1.7 Å, O₃ at 2.3 Å", "on_the_relaxed_bare_face": "each element's outermost atom lies at a depth of 0.0 Å for O, 1.7 Å for Nb and 1.8 Å for Gd", "hse06_gap_eV": 5.19, "r2scan_rvv10_gap_without_spin_orbit_coupling_eV": 4.12, "spin_orbit_coupling_included": true, "bare_ionisation_energy_eV": 8.02, "bare_electron_affinity_eV": 2.83}, "film": {"formula": "YOF", "space_group": "R-3m", "lattice_lengths_A": [3.786, 3.786, 18.832], "face": "(0001)", "cells_in_the_ending": 1, "outer_planes_before_relaxing": "F, Y at 1.0 Å, O at 1.6 Å", "on_the_relaxed_bare_face": "each element's outermost atom lies at a depth of 0.0 Å for F, 1.1 Å for Y and 1.6 Å for O", "note": "The lattice lengths are the unstrained crystal's, and the bare levels the strained film's.", "hse06_gap_eV": 6.66, "r2scan_rvv10_gap_without_spin_orbit_coupling_eV": 5.47, "spin_orbit_coupling_included": true, "bare_ionisation_energy_eV": 7.53, "bare_electron_affinity_eV": 0.87}, "fit": "4 cells of YOF(0001) on 1 of GdNbO₄(22-1), with [10-10] along [1-10], in 50.0 Å² and 156 atoms; the film is strained by +1.7% and −0.9% in the plane and −0.3% along its normal", "values": {"valence_offset_eV": 0.05, "conduction_offset_eV": 1.52, "work_of_separation_J_per_m2": 1.88, "shortest_distance_across_A": 2.27, "interface_dipole_eV": -0.44, "alignment": "between types I and II, as the two valence edges are nearly level"}, "standard_errors": {}, "definitions": {"valence_offset_eV": "The film's valence edge less the substrate's.", "conduction_offset_eV": "The film's conduction edge less the substrate's.", "work_of_separation_J_per_m2": "The energy to part the interface into two relaxed slabs, with the film still strained.", "shortest_distance_across_A": "The shortest distance between an atom of the substrate and one of the film.", "interface_dipole_eV": "How far joining raises the film's levels against the substrate's, from where a common vacuum level puts them."}, "search": ["the learned potential PET-MAD, with D3's dispersion, relaxed 32 placings, and has a work of separation of 1.87 J/m² for this one", "GdNbO₄ ends, before relaxing and in one cell of its face, in O, O₃ at 1.1 Å, Gd₂Nb₂ at 1.7 Å, O₃ at 2.3 Å", "YOF ends, before relaxing and in one cell of its face, in F, Y at 1.0 Å, O at 1.6 Å", "the potential has no spin, and was given Y in place of Gd"], "other_endings": [], "bonding": "shortest distance across 2.27 Å (F–Gd, the film's atom first); contacts within 1.17 times their covalent radii and 0.7 Å of both atoms' shortest: F–Gd 8.0 per nm² at 2.27–2.33 Å, F–Nb 2.0 per nm² at 2.31 Å, Y–O 12.0 per nm² at 2.48–2.90 Å", "structure": {"cell_A": [[6.549, 0.0, 0.0], [-0.183, 7.638, 0.0], [0.0, 0.0, 53.76]], "symbols": "O O O O Nb Gd Gd Nb O O O O O O O O Nb Gd Gd Nb O O O O O O O O Nb Gd Gd Nb O O O O O O O O Nb Gd Gd Nb O O O O O O O O Nb Gd Gd Nb O O O O O O O O Nb Gd Gd Nb O O O O O O O O Nb Gd Gd Nb O O O O F Y O O Y F F Y O O Y F F Y O O Y F F Y O O Y F F Y O O Y F F Y O O Y F F Y O O Y F F Y O O Y F F Y O O Y F F Y O O Y F F Y O O Y F F Y O O Y F", "substrate_atoms": 84, "positions_from_the_learned_potential_A": [[4.01, 3.94, 7.28], [2.44, 6.44, 8.3], [0.14, 4.34, 8.37], [0.04, 0.1, 8.52], [0.76, 6.06, 8.92], [4.33, 0.12, 9.14], [0.86, 2.28, 9.15], [4.35, 4.04, 8.96], [5.14, 2.3, 9.41], [4.9, 5.81, 9.69], [2.62, 3.64, 9.7], [2.35, 0.74, 10.2], [0.92, 5.77, 10.76], [0.55, 2.62, 11.27], [4.82, 0.48, 11.31], [4.58, 3.97, 11.63], [5.35, 2.27, 11.86], [2.23, 4.18, 11.92], [5.53, 6.05, 12.0], [2.49, 0.35, 12.05], [3.13, 6.29, 12.39], [3.08, 2.09, 12.62], [0.77, 0.06, 12.66], [0.31, 4.55, 13.21], [5.59, 1.98, 13.66], [5.12, 6.5, 14.23], [2.81, 4.44, 14.26], [2.77, 0.25, 14.48], [3.39, 6.18, 14.81], [0.39, 0.46, 14.9], [3.69, 2.37, 14.95], [0.5, 4.28, 15.03], [1.31, 2.57, 15.37], [1.08, 6.02, 15.59], [5.32, 3.96, 15.62], [5.03, 0.84, 16.19], [3.58, 5.91, 16.64], [3.29, 2.79, 17.2], [0.99, 0.73, 17.24], [0.76, 4.18, 17.46], [1.56, 2.47, 17.79], [4.93, 4.38, 17.88], [1.68, 6.3, 17.93], [5.23, 0.57, 18.01], [5.85, 6.5, 18.34], [5.8, 2.32, 18.57], [3.5, 0.26, 18.6], [3.02, 4.77, 19.17], [1.75, 2.2, 19.62], [1.28, 6.72, 20.18], [5.53, 4.66, 20.21], [5.48, 0.48, 20.44], [6.1, 6.4, 20.77], [3.1, 0.68, 20.86], [6.4, 2.59, 20.9], [3.22, 4.5, 20.99], [4.02, 2.79, 21.32], [3.79, 6.25, 21.55], [1.49, 4.18, 21.58], [1.2, 1.06, 22.15], [6.29, 6.13, 22.59], [6.01, 3.02, 23.12], [3.71, 0.94, 23.17], [3.47, 4.41, 23.41], [4.29, 2.69, 23.7], [1.09, 4.62, 23.82], [4.38, 6.5, 23.88], [1.4, 0.76, 23.95], [2.02, 6.7, 24.22], [1.96, 2.54, 24.5], [6.22, 0.43, 24.54], [5.74, 4.99, 25.09], [4.48, 2.41, 25.52], [3.97, 6.95, 26.12], [1.74, 4.89, 26.16], [1.65, 0.68, 26.39], [2.27, 6.61, 26.81], [5.85, 0.85, 26.72], [2.56, 2.83, 26.72], [5.87, 4.66, 26.92], [0.19, 2.97, 27.22], [-0.01, 6.38, 27.48], [4.14, 4.4, 27.51], [2.5, 6.58, 28.66], [3.83, 0.78, 46.48], [2.68, 2.71, 45.42], [4.87, 2.7, 44.86], [2.68, 2.72, 43.17], [1.55, 4.62, 42.62], [3.82, 0.81, 41.56], [1.63, 0.82, 40.2], [3.81, 0.82, 39.16], [2.68, 2.72, 38.61], [3.81, 0.82, 36.89], [2.68, 2.72, 36.34], [4.86, 2.72, 35.3], [2.66, 2.75, 33.91], [1.54, 4.68, 32.87], [3.81, 0.81, 32.35], [1.64, 0.85, 30.62], [3.78, 0.8, 30.07], [2.41, 2.9, 28.97], [3.74, 4.59, 46.48], [2.59, 6.53, 45.42], [4.78, 6.51, 44.86], [2.59, 6.54, 43.17], [1.64, 0.8, 42.62], [3.72, 4.63, 41.56], [1.54, 4.64, 40.2], [3.72, 4.64, 39.16], [2.59, 6.54, 38.61], [3.72, 4.64, 36.89], [2.59, 6.54, 36.34], [4.77, 6.54, 35.3], [2.56, 6.55, 33.92], [1.61, 0.83, 32.89], [3.74, 4.65, 32.31], [1.57, 4.72, 30.65], [3.7, 4.67, 29.99], [3.95, 1.35, 27.85], [0.42, 6.5, 46.48], [6.0, 0.8, 45.42], [1.64, 0.79, 44.86], [6.0, 0.81, 43.17], [4.87, 2.71, 42.62], [0.4, 6.54, 41.56], [4.77, 6.55, 40.2], [0.4, 6.55, 39.16], [6.0, 0.81, 38.61], [0.4, 6.55, 36.89], [6.0, 0.81, 36.34], [1.63, 0.81, 35.3], [6.0, 0.84, 33.92], [4.82, 2.75, 32.88], [0.38, 6.57, 32.3], [4.73, 6.59, 30.55], [0.42, 6.57, 30.01], [6.13, 0.87, 29.02], [0.51, 2.68, 46.48], [5.91, 4.62, 45.42], [1.55, 4.6, 44.86], [5.91, 4.63, 43.17], [4.78, 6.53, 42.62], [0.5, 2.72, 41.56], [4.86, 2.73, 40.2], [0.49, 2.73, 39.16], [5.91, 4.63, 38.61], [0.49, 2.73, 36.89], [5.91, 4.63, 36.34], [1.54, 4.63, 35.3], [5.91, 4.65, 33.92], [4.76, 6.56, 32.87], [0.47, 2.74, 32.32], [4.77, 2.73, 30.59], [0.45, 2.76, 30.12], [5.99, 4.61, 29.21]], "relaxed_positions_A": [[4.01, 3.94, 7.28], [2.44, 6.44, 8.3], [0.14, 4.34, 8.37], [0.04, 0.1, 8.52], [0.76, 6.06, 8.92], [4.33, 0.12, 9.14], [0.86, 2.28, 9.15], [4.35, 4.04, 8.96], [5.14, 2.3, 9.41], [4.9, 5.81, 9.69], [2.62, 3.64, 9.7], [2.35, 0.74, 10.2], [0.92, 5.77, 10.76], [0.55, 2.62, 11.27], [4.82, 0.48, 11.31], [4.58, 3.97, 11.63], [5.35, 2.27, 11.86], [2.23, 4.18, 11.92], [5.53, 6.05, 12.0], [2.49, 0.35, 12.05], [3.13, 6.29, 12.39], [3.08, 2.09, 12.62], [0.77, 0.06, 12.66], [0.31, 4.55, 13.21], [5.59, 1.98, 13.66], [5.12, 6.5, 14.23], [2.81, 4.44, 14.26], [2.77, 0.25, 14.48], [3.39, 6.18, 14.81], [0.39, 0.46, 14.9], [3.69, 2.37, 14.95], [0.5, 4.28, 15.03], [1.31, 2.57, 15.37], [1.08, 6.02, 15.59], [5.32, 3.96, 15.62], [5.03, 0.84, 16.19], [3.58, 5.91, 16.64], [3.29, 2.79, 17.2], [0.99, 0.73, 17.24], [0.76, 4.18, 17.46], [1.56, 2.47, 17.79], [4.93, 4.38, 17.88], [1.68, 6.3, 17.93], [5.23, 0.57, 18.01], [5.85, 6.5, 18.34], [5.8, 2.32, 18.57], [3.5, 0.26, 18.6], [3.02, 4.77, 19.17], [1.75, 2.2, 19.62], [1.28, 6.72, 20.18], [5.53, 4.66, 20.21], [5.48, 0.48, 20.44], [6.1, 6.4, 20.77], [3.1, 0.68, 20.86], [6.4, 2.59, 20.9], [3.22, 4.5, 20.99], [4.02, 2.79, 21.32], [3.79, 6.25, 21.55], [1.49, 4.18, 21.58], [1.2, 1.06, 22.15], [6.29, 6.13, 22.59], [6.01, 3.01, 23.16], [3.71, 0.95, 23.19], [3.47, 4.4, 23.42], [4.29, 2.7, 23.74], [1.09, 4.62, 23.84], [4.38, 6.51, 23.9], [1.4, 0.77, 23.96], [2.02, 6.71, 24.23], [1.97, 2.53, 24.53], [6.22, 0.45, 24.55], [5.73, 4.99, 25.14], [4.49, 2.44, 25.56], [3.97, 6.95, 26.18], [1.74, 4.91, 26.18], [1.65, 0.66, 26.43], [2.27, 6.61, 26.87], [5.85, 0.85, 26.78], [2.55, 2.84, 26.78], [5.85, 4.67, 26.97], [0.18, 3.0, 27.3], [-0.01, 6.37, 27.54], [4.11, 4.44, 27.58], [2.5, 6.58, 28.73], [3.83, 0.78, 46.51], [2.68, 2.71, 45.45], [4.87, 2.7, 44.89], [2.68, 2.72, 43.2], [1.55, 4.62, 42.64], [3.81, 0.81, 41.59], [1.63, 0.82, 40.23], [3.81, 0.82, 39.19], [2.68, 2.72, 38.64], [3.81, 0.82, 36.92], [2.68, 2.72, 36.37], [4.86, 2.72, 35.33], [2.65, 2.75, 33.96], [1.54, 4.68, 32.92], [3.81, 0.82, 32.41], [1.64, 0.85, 30.68], [3.78, 0.81, 30.13], [2.41, 2.9, 29.05], [3.74, 4.59, 46.51], [2.59, 6.53, 45.45], [4.78, 6.51, 44.89], [2.59, 6.54, 43.2], [1.64, 0.8, 42.64], [3.72, 4.63, 41.59], [1.53, 4.64, 40.23], [3.72, 4.64, 39.19], [2.58, 6.54, 38.64], [3.72, 4.64, 36.92], [2.58, 6.54, 36.37], [4.77, 6.54, 35.33], [2.56, 6.56, 33.97], [1.61, 0.84, 32.94], [3.74, 4.66, 32.36], [1.56, 4.73, 30.7], [3.7, 4.67, 30.05], [3.95, 1.36, 27.91], [0.42, 6.5, 46.51], [6.0, 0.8, 45.45], [1.64, 0.79, 44.89], [6.0, 0.81, 43.2], [4.87, 2.71, 42.64], [0.4, 6.54, 41.59], [4.76, 6.55, 40.23], [0.4, 6.55, 39.19], [6.0, 0.81, 38.64], [0.4, 6.55, 36.92], [6.0, 0.81, 36.37], [1.63, 0.81, 35.33], [6.0, 0.84, 33.97], [4.82, 2.76, 32.93], [0.38, 6.57, 32.36], [4.73, 6.6, 30.61], [0.42, 6.58, 30.07], [6.13, 0.88, 29.08], [0.51, 2.68, 46.51], [5.91, 4.62, 45.45], [1.55, 4.61, 44.89], [5.91, 4.63, 43.2], [4.78, 6.53, 42.64], [0.49, 2.72, 41.59], [4.85, 2.73, 40.23], [0.49, 2.73, 39.19], [5.91, 4.63, 38.64], [0.49, 2.73, 36.92], [5.9, 4.63, 36.37], [1.54, 4.63, 35.33], [5.9, 4.66, 33.97], [4.76, 6.57, 32.92], [0.46, 2.75, 32.37], [4.77, 2.74, 30.64], [0.44, 2.76, 30.18], [5.98, 4.62, 29.27]], "largest_force_eV_per_A": 0.045}, "notes_on_the_results": {"warnings": ["The joined cell has rearranged, moving an atom of F in YOF by 3.0 Å, and another search could end elsewhere.", "The crystals have begun to react or mix, and the values include that. These atoms have lost at least half of their shortest bonds to their own crystal, and are bonded to the other: 1 F of YOF (from Y to Gd)."]}, "run_times": ["structure search with the learned potential PET-MAD and D3 (156 atoms): 428 s on 16 vCPUs (AMD EPYC).", "r²SCAN+rVV10 potentials and edges of a bulk crystal in our DFT code (12 atoms): 18 s on 16 vCPUs (AMD EPYC).", "HSE06 band edges of a bulk crystal in our DFT code (12 atoms): 48 s on 16 vCPUs (AMD EPYC).", "r²SCAN+rVV10 potentials and edges of a bulk crystal in our DFT code (6 atoms): 11 s on 16 vCPUs (AMD EPYC).", "HSE06 band edges of a bulk crystal in our DFT code (6 atoms): 9 s on 16 vCPUs (AMD EPYC).", "r²SCAN+rVV10 relaxation of a slab in our DFT code, 2 runs (84 to 156 atoms): 338 to 1,484 s each on 16 vCPUs (Intel Xeon).", "r²SCAN+rVV10 single point of a slab in our DFT code, 2 runs (84 to 156 atoms): 237 to 1,212 s each on 16 vCPUs (Intel Xeon).", "r²SCAN+rVV10 relaxation of a slab in our DFT code (72 atoms): 66 s on 16 vCPUs (Intel Xeon).", "r²SCAN+rVV10 single point of a slab in our DFT code (72 atoms): 58 s on 16 vCPUs (Intel Xeon)."]}